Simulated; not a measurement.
{"formula": "ZrTiTe", "space_group": "Pnma", "property": "Bader charges", "method": {"name": "r²SCAN, with Bader's analysis of the density", "program": "our DFT code", "known_error": "In our tests on over 100 crystals, our DFT code's and VASP's mean charges of an element differed by 0.01 e in the median, and by about 0.3 e at most, in perchlorates, where our DFT code's match a calculation with all the electrons."}, "notes": ["A Bader charge is not an oxidation state: in a salt it's usually smaller, and in an alloy it also counts how the atoms share the space.", "Our own script averages the atoms' charges, and gives any maximum of the density on a bond between two like atoms of a non-metal or metalloid to those atoms.", "Electrons between the atoms, as in an electride, count as an atom's unless the density has a maximum there.", "The values leave out spin–orbit coupling."], "structure": {"cell": {"a": 7.211, "b": 3.835, "c": 8.796}, "sites": [["Zr", "4c", 0.0515, 0.25, 0.169], ["Ti", "4c", 0.132, 0.25, 0.5629], ["Te", "4c", 0.2525, 0.25, 0.8637]], "relaxed_in": "r²SCAN", "starting_structure": "a guess, made by putting other elements into another crystal's structure, and relaxing or resizing it with learned potentials"}, "values": {"mean_charges_e": {"Zr": 1.02, "Ti": 0.76, "Te": -1.78}, "mean_basin_volumes_Å3": {"Zr": 17.8, "Ti": 13.8, "Te": 29.2}}, "ground_state": {"method": "r²SCAN", "program": "our DFT code", "energy_above_hull_meV_per_atom": 0, "magnetic_order": "none"}, "run_times": {"this_property": ["Our DFT code, r²SCAN single point with Bader charges (12 atoms, 360 k-points): 44 s on 4 vCPUs (AMD EPYC)."]}}